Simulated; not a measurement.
{"formula": "RaFeIO6", "space_group": "P312", "property": "band gap", "method": {"name": "HSE06, without phonons or spin–orbit coupling, but for the values that name the coupling", "program": "dft", "known_error": "In our tests on 44 magnetic insulators of 3d metals, HSE06 missed the measured gap, mostly an edge of absorption, by 0.7 eV on average, and was usually too wide."}, "notes": ["Whether the gap is direct is judged in the zone of the magnetic cell, which is twice as large as the crystal's primitive cell and folds its bands.", "Excitations within a partly filled d shell can absorb light far below this gap.", "That is with the moments along c, and is only an estimate, since a magnet's band edges may be other states in the two methods.", "The remaining notes are on the crystal's structure and ground state.", "Nearly all the compounds of Ra from which the hull is built are copies of like elements' compounds, so a missing competing phase is likelier than usual.", "r²SCAN can choose the wrong magnetic order, or give one to a crystal that really has none."], "caution": "The crystal's structure or ground state is in some doubt; see the notes after the results.", "structure": {"cell": {"a": 5.255, "c": 5.933}, "sites": [["Ra", "1a", 0, 0, 0], ["Fe", "1d", "1/3", "2/3", 0.5], ["I", "1f", "2/3", "1/3", 0.5], ["O", "6l", 0.3973, 0.0198, 0.6834]], "relaxed_in": "r²SCAN", "starting_structure": "a guess, made by putting other elements into another crystal's structure, with its cell estimated from like compounds, by learned potentials and a fit to DFT's volumes"}, "values": {"band_gap_eV": 3.24, "gap_type": "indirect", "least_direct_gap_eV": 3.28, "band_gap_with_spin_orbit_eV": 3.23}, "ground_state": {"method": "r²SCAN", "program": "dft", "energy_above_hull_meV_per_atom": 0, "band_gap_eV": 1.49, "band_gap_with_spin_orbit_eV": 1.47, "magnetic_order": "antiferromagnetic"}, "notes_on_the_results": {"notes": ["The gap with spin–orbit coupling is HSE06's, less the 0.01 eV that the coupling takes from the gap in r²SCAN on this structure.", "The remaining notes are on the crystal's structure and ground state.", "A non-collinear magnetic order, of which none was calculated, is likely to be lower."]}, "run_times": {"this_property": ["HSE06 single point with band energies (18 atoms, 32 k-points, bands at 1 k-point, spin-polarised): 82 s on 32 vCPUs (Intel Xeon)."]}}